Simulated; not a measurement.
{"series": "Wet etching by HF with H₃O⁺, with 3 further water molecules: Sn(OH)₃ bound to a metal through O", "what_changes": "the group that leaves", "about": "These values are gathered from the members' own records, and the series may have further members that aren't given here. A pair of members is compared in the methods that have both. The methods disagree on it if two put it in opposite orders, each by more than any stated margin, and it's otherwise too close to tell if one is within that margin. Signs are counted likewise. A percentage is null where the mean size is within the margin. Agreement between methods doesn't show that they're right.", "quantities": [{"quantity": "the free-energy barrier at 25 °C, in kJ/mol, as the largest rise from the separate reactants, their complex or an intermediate", "methods_and_checks": ["Each cluster is a free molecule, whose name gives the bond that breaks after a dash, or as atoms 1 and 2 of its SMILES, and one step's rate isn't a film's etch rate. The functionals' values are def2-TZVPD single points by PySCF 2.15.1, in SMD water unless another continuum is named, on B3LYP-D4's structures, which a learned potential proposed, and with B3LYP-D4's vibrations. Any CCSD(T) is Psi4 1.11's DLPNO, with MP2's correction to the basis limit and ωB97M-V's solvation. The separate reactants are the cluster alone, and the etchant with its waters, each at 1 mol/L but for water, which is pure. Every method's barrier is along the path whose top is the lowest found by ωB97M-V, though it may start from a minimum beside that path, and every method's highest free energy is on that same path, which needn't be the lowest by the other methods. These calculations missed their check against measurements. ωB97M-V's barriers are 13 kJ/mol (17%) off on average for molecules in water, and order 49 of 53 clearly different pairs rightly, but its differences are about as far off as the measured ones are large. Against films' etch rates it's 27 kJ/mol (30%) off for Si, Ge and their compounds, and 44 (54%) too low for metals' oxides. It orders only 24 of 35 clear pairs of films rightly, and wrongly makes nitride faster than silica in dilute HF, and Ge slower than Si in H₂O₂.", "A metal starts with at most four neighbours here, fewer than it has in many solids, and so may react far more easily than its film. Its levels include its uptake of water, which is taken to be fast, so they aren't like for like with a nonmetal's. It can take up only the case's own few waters, which it shares with any second metal, so it may still have too few.", "The etchant's parts start together, and the cost of bringing them together from a dilute bath is left out."], "members": [{"member": "Sn(OH)₃–OIn(OH)₂(H₂O)", "note": "Binding first. Its zero leaves out the coming together of HF and H₃O⁺ from a dilute bath, whose free energy is +21 kJ/mol by ωB97M-V at 1 mol/L, from three waters round each.", "ωB97M-V": 50.8, "PBE0-D3(BJ)": 49.3, "r²SCAN-D4": 54.1, "LC-ωPBE-D3(BJ)": 53.4}, {"member": "Sn(OH)₃–OGa(OH)₂(H₂O)", "note": "Binding first. Its zero leaves out the coming together of HF and H₃O⁺ from a dilute bath, whose free energy is +21 kJ/mol by ωB97M-V at 1 mol/L, from three waters round each.", "ωB97M-V": 58.6, "PBE0-D3(BJ)": 53.8, "r²SCAN-D4": 58.6, "LC-ωPBE-D3(BJ)": 58.9, "ωB97M-V in C-PCM": 73.7}, {"member": "Sn(OH)₃–OZn(OH)(H₂O)₂", "note": "Binding first. Its zero leaves out the coming together of HF and H₃O⁺ from a dilute bath, whose free energy is +21 kJ/mol by ωB97M-V at 1 mol/L, from three waters round each.", "ωB97M-V": 39.7, "PBE0-D3(BJ)": 31.9, "r²SCAN-D4": 36.5, "LC-ωPBE-D3(BJ)": 34.1, "ωB97M-V in C-PCM": 52.1}, {"member": "Sn(OH)₃–OSn(OH)₃", "note": "Binding first. Its zero leaves out the coming together of HF and H₃O⁺ from a dilute bath, whose free energy is +21 kJ/mol by ωB97M-V at 1 mol/L, from three waters round each. Its record lists a doubt.", "ωB97M-V": 46.8, "PBE0-D3(BJ)": 41.4, "r²SCAN-D4": 44.6, "LC-ωPBE-D3(BJ)": 45.1, "ωB97M-V in C-PCM": 46.1}]}, {"quantity": "the path's highest free energy above the separate reactants at 25 °C, in kJ/mol", "methods_and_checks": ["Each cluster is a free molecule, whose name gives the bond that breaks after a dash, or as atoms 1 and 2 of its SMILES, and one step's rate isn't a film's etch rate. The functionals' values are def2-TZVPD single points by PySCF 2.15.1, in SMD water unless another continuum is named, on B3LYP-D4's structures, which a learned potential proposed, and with B3LYP-D4's vibrations. Any CCSD(T) is Psi4 1.11's DLPNO, with MP2's correction to the basis limit and ωB97M-V's solvation. The separate reactants are the cluster alone, and the etchant with its waters, each at 1 mol/L but for water, which is pure. Every method's barrier is along the path whose top is the lowest found by ωB97M-V, though it may start from a minimum beside that path, and every method's highest free energy is on that same path, which needn't be the lowest by the other methods. These calculations missed their check against measurements. ωB97M-V's barriers are 13 kJ/mol (17%) off on average for molecules in water, and order 49 of 53 clearly different pairs rightly, but its differences are about as far off as the measured ones are large. Against films' etch rates it's 27 kJ/mol (30%) off for Si, Ge and their compounds, and 44 (54%) too low for metals' oxides. It orders only 24 of 35 clear pairs of films rightly, and wrongly makes nitride faster than silica in dilute HF, and Ge slower than Si in H₂O₂.", "A metal starts with at most four neighbours here, fewer than it has in many solids, and so may react far more easily than its film. Its levels include its uptake of water, which is taken to be fast, so they aren't like for like with a nonmetal's. It can take up only the case's own few waters, which it shares with any second metal, so it may still have too few.", "The etchant's parts start together, and the cost of bringing them together from a dilute bath is left out."], "members": [{"member": "Sn(OH)₃–OIn(OH)₂(H₂O)", "ωB97M-V": -127.9, "PBE0-D3(BJ)": -104.5, "r²SCAN-D4": -129.7, "LC-ωPBE-D3(BJ)": -119.1, "ωB97M-V in C-PCM": -129.8}, {"member": "Sn(OH)₃–OGa(OH)₂(H₂O)", "ωB97M-V": -75.5, "PBE0-D3(BJ)": -51.1, "r²SCAN-D4": -76.3, "LC-ωPBE-D3(BJ)": -61.7, "ωB97M-V in C-PCM": -74.9}, {"member": "Sn(OH)₃–OZn(OH)(H₂O)₂", "ωB97M-V": -135.1, "PBE0-D3(BJ)": -112.2, "r²SCAN-D4": -129.8, "LC-ωPBE-D3(BJ)": -121.8, "ωB97M-V in C-PCM": -155.4}, {"member": "Sn(OH)₃–OSn(OH)₃", "ωB97M-V": -81.9, "PBE0-D3(BJ)": -60.6, "r²SCAN-D4": -83.8, "LC-ωPBE-D3(BJ)": -75.7}]}]}